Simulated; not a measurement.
{"material": "P4₂/m La₂Pd₂O₅(110) on C2/c Ta₂O₅(100)", "family": "junctions of semiconductors and insulators", "design": {"substrate": "Ta2O5", "film": "La2Pd2O5", "fit": 1}, "method": "One abrupt interface between two stoichiometric slabs in vacuum, at 0 K, with the film strained to the substrate. Indices are on the axes of each space group's standard setting. Each crystal was relaxed beforehand in r²SCAN+rVV10 in VASP. The learned potential PET-MAD ranked its faces and endings, and with D3 chose the arrangement, and but for magnetic metals and some other magnets set the film's thinning and inner displacements and each slab's far face, which DFT holds as they are. r²SCAN+rVV10 in our DFT code (PAW, 480 eV, dipole correction) relaxed up to 6 Å on each side of the interface, and the same atoms of each slab alone, for up to three pairs of endings. The values are those of the pair with the highest work of separation less the cost of its two cuts, which is the potential's less what the bare slabs gain in DFT. Band edges are those of the unstrained bulk crystals in HSE06, plus any spin–orbit shift from r²SCAN in VASP, lined up by the atoms' potentials in each slab's middle, and followed to the interface along any field there.", "check_against_measurements": {"summary": "The valence offsets were compared with published measurements on 103 pairs, whatever face was measured, and the conduction offsets on 40, many of them derived from measured gaps. They were 0.91 and 0.93 eV off (root mean square). Half of the valence offsets were within 0.38 eV, but 19 missed by over 1 eV, and the worst by 3.9 eV. Sorted afterwards, those with a face that is said to be made neutral by a partly filled plane, or with a warning of a field, did no better than predicting no change, and those with a gap of over 6 eV were about 1.2 eV off. The work and the dipole are unchecked. About a fifth of the library was added after this comparison: most of its magnets, ordered alloys and semimetals, every crystal of over 24 atoms, and those with Pr, Nd or a noble gas.", "properties": {"valence offset": {"bar": "missed, with a mean error in a change of 0.92 eV, against a bar of 0.35 and 1.76 for predicting no change", "least_change_taken_as_resolved": "0.95 eV"}, "conduction offset": {"bar": "missed, with a mean error in a change of 0.70 eV, against a bar of 0.35 and 1.42 for predicting no change", "least_change_taken_as_resolved": "0.95 eV"}}}, "known_limit": "Our DFT code often warns that a k-mesh, which is shifted off Γ, lacks the crystal's symmetry. For 107 bulk crystals with that warning, the HSE06 gaps were within 0.1 eV of VASP's. Its effect on the slabs is untested.", "warnings": ["This is the B form of Ta₂O₅, which is made under pressure, and not the form of usual films.", "Nothing tests how far the two crystals would react in time, or whether this interface could be grown. Other faces, endings or oxygen contents can give very different values."], "caution": "Some of these results are doubtful; see the notes after them.", "substrate": {"formula": "Ta2O5", "space_group": "C2/c", "lattice_lengths_A": [12.798, 4.838, 5.511], "face": "(100)", "cells_in_the_ending": 1, "outer_planes_before_relaxing": "O₂, Ta₂ at 0.8 Å, O₂ at 1.2 Å, O₂ at 2.5 Å", "on_the_relaxed_bare_face": "each element's outermost atom lies at a depth of 0.0 Å for O and 0.8 Å for Ta", "hse06_gap_eV": 4.69, "r2scan_rvv10_gap_without_spin_orbit_coupling_eV": 3.68, "spin_orbit_coupling_included": true, "bare_ionisation_energy_eV": 8.86, "bare_electron_affinity_eV": 4.18}, "film": {"formula": "La2Pd2O5", "space_group": "P4_2/m", "lattice_lengths_A": [6.678, 6.678, 5.611], "face": "(110)", "cells_in_the_ending": 1, "outer_planes_before_relaxing": "LaO₂, Pd at 0.5 Å, LaO₂ at 1.0 Å, Pd at 1.4 Å", "on_the_relaxed_bare_face": "each element's outermost atom lies at a depth of 0.0 Å for O, 0.1 Å for La and 0.4 Å for Pd", "note": "The lattice lengths are the unstrained crystal's, and the bare levels the strained film's.", "hse06_gap_eV": 2.86, "r2scan_rvv10_gap_without_spin_orbit_coupling_eV": 1.48, "spin_orbit_coupling_included": true, "bare_ionisation_energy_eV": 4.81, "bare_electron_affinity_eV": 1.95}, "fit": "1 cell of La₂Pd₂O₅(110) on 2 of Ta₂O₅(100), with [001] along [001], in 53.3 Å² and 174 atoms; the film is strained by +2.5% and −1.8% in the plane and +0.0% along its normal", "values": {"valence_offset_eV": 1.42, "conduction_offset_eV": -0.41, "work_of_separation_J_per_m2": 1.61, "shortest_distance_across_A": 1.9, "interface_dipole_eV": -2.64, "alignment": "straddling (type I), with the lower conduction edge in La₂Pd₂O₅ and the higher valence edge in La₂Pd₂O₅"}, "standard_errors": {}, "definitions": {"valence_offset_eV": "The film's valence edge less the substrate's.", "conduction_offset_eV": "The film's conduction edge less the substrate's.", "work_of_separation_J_per_m2": "The energy to part the interface into two relaxed slabs, with the film still strained.", "shortest_distance_across_A": "The shortest distance between an atom of the substrate and one of the film.", "interface_dipole_eV": "How far joining raises the film's levels against the substrate's, from where a common vacuum level puts them."}, "search": ["the learned potential PET-MAD, with D3's dispersion, relaxed 32 placings of 2 pairs of endings, and has a work of separation of 1.68 J/m² for this one", "Ta₂O₅ ends, before relaxing and in one cell of its face, in O₂, Ta₂ at 0.8 Å, O₂ at 1.2 Å, O₂ at 2.5 Å", "La₂Pd₂O₅ ends, before relaxing and in one cell of its face, in LaO₂, Pd at 0.5 Å, LaO₂ at 1.0 Å, Pd at 1.4 Å"], "other_endings": ["in the same DFT with La₂Pd₂O₅ ending in La, O₂ at 1.1 Å, Pd at 1.6 Å, LaO₂ at 2.1 Å, which ranks 0.93 J/m² behind: valence offset +3.71 eV, conduction offset +1.88 eV, dipole −2.17 eV and work of separation 0.64 J/m², with a bare ionisation energy of 2.99 eV for La₂Pd₂O₅ and La–O nearest across (its joined cell's furthest atom, of O, moved 0.77 Å; less sure, for a field in a slab and charge in r²SCAN's own bands)"], "bonding": "shortest distance across 1.90 Å (O–Ta, the film's atom first); contacts within 1.17 times their covalent radii and 0.7 Å of both atoms' shortest: O–Ta 3.8 per nm² at 1.90–2.10 Å, Pd–O 1.9 per nm² at 2.21 Å, La–O 9.4 per nm² at 2.52–2.96 Å", "structure": {"cell_A": [[0.0, 5.511, 0.0], [-9.676, 0.0, 0.0], [0.0, 0.0, 56.0]], "symbols": "O O Ta Ta O O O O O O Ta Ta O O O O Ta Ta O O O O O O Ta Ta O O O O Ta Ta O O O O O O Ta Ta O O O O Ta Ta O O O O O O Ta Ta O O O O Ta Ta O O O O O O Ta Ta O O O O Ta Ta O O O O O O Ta Ta O O O O La Pd O O La Pd O O Pd La O O Pd La O O O O La Pd O O La Pd O O Pd La O O Pd La O O O O La Pd O O La Pd O O Pd La O O Pd La O O O O La Pd O O La Pd O O Pd La O O Pd La O O O O La Pd O O La Pd O O Pd La O O Pd La O O", "substrate_atoms": 84, "positions_from_the_learned_potential_A": [[-4.7, 5.14, 7.3], [-0.15, 2.39, 7.3], [-3.76, 3.65, 8.11], [-1.08, 0.89, 8.11], [-2.57, 2.12, 8.12], [-2.28, 4.88, 8.11], [-0.5, 0.99, 9.9], [-4.35, 3.74, 9.91], [-2.14, 2.86, 11.24], [-2.7, 0.11, 11.24], [-1.19, 1.34, 11.64], [-3.64, 4.09, 11.64], [-0.35, 5.05, 12.45], [-4.49, 2.29, 12.45], [-2.07, 1.22, 13.56], [-2.77, 3.98, 13.56], [-1.23, 4.94, 14.37], [-3.61, 2.19, 14.37], [-0.27, 3.41, 14.76], [-4.56, 0.66, 14.76], [-2.88, 2.55, 16.1], [-1.96, 5.3, 16.1], [-4.56, 4.44, 17.45], [-0.27, 1.68, 17.45], [-3.61, 2.91, 17.83], [-1.23, 0.15, 17.83], [-2.77, 1.12, 18.65], [-2.07, 3.88, 18.65], [-4.47, 2.81, 19.78], [-0.35, 0.05, 19.75], [-3.63, 0.99, 20.51], [-1.21, 3.73, 20.48], [-2.7, 4.99, 20.98], [-2.14, 2.23, 21.01], [-0.45, 4.2, 22.2], [-4.4, 1.35, 22.27], [-2.27, 0.33, 24.12], [-2.71, 3.12, 24.09], [-1.05, 4.31, 23.92], [-3.79, 1.5, 24.0], [-0.33, 2.73, 24.61], [-4.61, 5.51, 25.06], [-9.54, 5.14, 7.3], [-4.99, 2.39, 7.3], [-8.6, 3.65, 8.11], [-5.92, 0.89, 8.11], [-7.41, 2.12, 8.12], [-7.12, 4.88, 8.11], [-5.33, 0.99, 9.9], [-9.18, 3.74, 9.91], [-6.98, 2.86, 11.24], [-7.54, 0.11, 11.24], [-6.03, 1.34, 11.64], [-8.48, 4.09, 11.64], [-5.19, 5.05, 12.45], [-9.33, 2.29, 12.45], [-6.91, 1.22, 13.56], [-7.6, 3.98, 13.56], [-6.07, 4.94, 14.37], [-8.44, 2.19, 14.37], [-5.11, 3.41, 14.76], [-9.4, 0.66, 14.76], [-7.72, 2.55, 16.1], [-6.8, 5.3, 16.1], [-9.4, 4.44, 17.45], [-5.11, 1.68, 17.45], [-8.44, 2.91, 17.83], [-6.07, 0.15, 17.83], [-7.6, 1.12, 18.65], [-6.91, 3.88, 18.65], [-9.34, 2.79, 19.76], [-5.18, 0.04, 19.77], [-8.47, 1.0, 20.59], [-6.0, 3.77, 20.67], [-7.53, 4.98, 20.98], [-6.97, 2.23, 20.96], [-5.35, 4.09, 22.4], [-9.17, 1.35, 22.32], [-6.92, 0.5, 23.79], [-7.51, 3.16, 23.69], [-6.15, 4.36, 24.25], [-8.49, 1.62, 24.12], [-5.04, 2.62, 25.04], [-9.38, 5.36, 24.78], [-0.54, 5.07, 48.7], [-0.54, 2.2, 48.7], [-5.59, 3.64, 48.55], [-8.79, 0.88, 48.28], [-7.27, 2.24, 47.87], [-7.27, 5.03, 47.88], [-2.28, 0.88, 47.73], [-0.83, 3.64, 47.36], [-4.38, 2.28, 47.2], [-4.38, 5.0, 47.21], [-7.79, 3.64, 46.48], [-6.1, 0.88, 46.18], [-1.41, 5.0, 45.94], [-1.42, 2.27, 45.94], [-9.64, 0.88, 45.54], [-3.55, 3.63, 45.3], [-8.18, 2.22, 45.08], [-8.18, 5.05, 45.08], [-5.29, 5.03, 44.16], [-5.29, 2.23, 44.16], [-0.3, 3.64, 43.99], [-3.88, 0.88, 43.62], [-2.44, 2.3, 43.24], [-2.45, 4.99, 43.23], [-7.41, 0.87, 43.01], [-5.71, 3.63, 42.72], [-9.18, 2.25, 42.27], [-9.18, 5.02, 42.27], [-2.97, 3.63, 41.82], [-1.29, 0.89, 41.52], [-6.24, 4.96, 41.3], [-6.24, 2.27, 41.31], [-4.8, 0.87, 40.92], [-8.41, 3.63, 40.52], [-3.37, 2.21, 40.4], [-3.36, 5.05, 40.4], [-0.48, 5.04, 39.42], [-0.49, 2.21, 39.42], [-5.12, 3.63, 39.3], [-8.72, 0.88, 38.9], [-7.28, 2.3, 38.52], [-7.29, 4.99, 38.51], [-2.57, 0.87, 38.29], [-0.88, 3.63, 38.0], [-4.34, 2.25, 37.55], [-4.35, 5.02, 37.55], [-7.81, 3.63, 37.1], [-6.13, 0.89, 36.8], [-1.4, 4.96, 36.58], [-1.41, 2.27, 36.59], [-9.64, 0.87, 36.2], [-3.57, 3.63, 35.8], [-8.21, 2.21, 35.68], [-8.2, 5.05, 35.68], [-5.31, 5.04, 34.7], [-5.33, 2.21, 34.7], [-0.28, 3.63, 34.58], [-3.88, 0.88, 34.18], [-2.44, 2.3, 33.8], [-2.45, 4.99, 33.79], [-7.41, 0.87, 33.57], [-5.71, 3.63, 33.28], [-9.18, 2.25, 32.83], [-9.18, 5.02, 32.83], [-2.97, 3.63, 32.38], [-1.29, 0.89, 32.08], [-6.24, 4.96, 31.86], [-6.24, 2.27, 31.87], [-4.8, 0.87, 31.48], [-8.4, 3.62, 31.06], [-3.39, 2.23, 30.98], [-3.39, 5.03, 30.97], [-0.48, 5.03, 30.01], [-0.44, 2.2, 29.98], [-5.18, 3.65, 29.8], [-8.74, 0.81, 29.4], [-7.38, 2.23, 29.07], [-7.27, 4.91, 28.88], [-2.6, 0.91, 28.96], [-0.84, 3.64, 28.59], [-4.32, 2.31, 28.06], [-4.36, 5.07, 28.13], [-7.66, 3.45, 27.51], [-6.07, 0.92, 27.16], [-1.52, 5.03, 27.22], [-1.43, 2.25, 27.35], [-0.14, 0.81, 26.66], [-3.36, 3.76, 26.5], [-8.12, 1.89, 26.19], [-6.92, 4.51, 25.99]], "relaxed_positions_A": [[-4.7, 5.14, 7.3], [-0.15, 2.39, 7.3], [-3.76, 3.65, 8.11], [-1.08, 0.89, 8.11], [-2.57, 2.12, 8.12], [-2.28, 4.88, 8.11], [-0.5, 0.99, 9.9], [-4.35, 3.74, 9.91], [-2.14, 2.86, 11.24], [-2.7, 0.11, 11.24], [-1.19, 1.34, 11.64], [-3.64, 4.09, 11.64], [-0.35, 5.05, 12.45], [-4.49, 2.29, 12.45], [-2.07, 1.22, 13.56], [-2.77, 3.98, 13.56], [-1.23, 4.94, 14.37], [-3.61, 2.19, 14.37], [-0.27, 3.41, 14.76], [-4.56, 0.66, 14.76], [-2.88, 2.55, 16.1], [-1.96, 5.3, 16.1], [-4.56, 4.44, 17.45], [-0.27, 1.68, 17.45], [-3.61, 2.91, 17.83], [-1.23, 0.15, 17.83], [-2.77, 1.12, 18.65], [-2.07, 3.88, 18.65], [-4.47, 2.82, 19.77], [-0.35, 0.06, 19.75], [-3.64, 1.01, 20.52], [-1.2, 3.75, 20.49], [-2.7, 5.0, 20.97], [-2.14, 2.25, 21.0], [-0.44, 4.19, 22.2], [-4.4, 1.35, 22.27], [-2.31, 0.3, 24.11], [-2.72, 3.09, 24.1], [-1.06, 4.3, 23.92], [-3.81, 1.49, 24.01], [-0.33, 2.73, 24.63], [-4.63, 5.5, 25.09], [-9.54, 5.14, 7.3], [-4.99, 2.39, 7.3], [-8.6, 3.65, 8.11], [-5.92, 0.89, 8.11], [-7.41, 2.12, 8.12], [-7.12, 4.88, 8.11], [-5.33, 0.99, 9.9], [-9.18, 3.74, 9.91], [-6.98, 2.86, 11.24], [-7.54, 0.11, 11.24], [-6.03, 1.34, 11.64], [-8.48, 4.09, 11.64], [-5.19, 5.05, 12.45], [-9.33, 2.29, 12.45], [-6.91, 1.22, 13.56], [-7.6, 3.98, 13.56], [-6.07, 4.94, 14.37], [-8.44, 2.19, 14.37], [-5.11, 3.41, 14.76], [-9.4, 0.66, 14.76], [-7.72, 2.55, 16.1], [-6.8, 5.3, 16.1], [-9.4, 4.44, 17.45], [-5.11, 1.68, 17.45], [-8.44, 2.91, 17.83], [-6.07, 0.15, 17.83], [-7.6, 1.12, 18.65], [-6.91, 3.88, 18.65], [-9.34, 2.79, 19.75], [-5.18, 0.04, 19.77], [-8.47, 1.02, 20.62], [-6.0, 3.79, 20.69], [-7.52, 5.0, 20.98], [-6.98, 2.24, 20.96], [-5.34, 4.09, 22.41], [-9.18, 1.36, 22.33], [-6.93, 0.5, 23.79], [-7.5, 3.15, 23.69], [-6.16, 4.36, 24.29], [-8.49, 1.62, 24.16], [-5.06, 2.62, 25.05], [-9.41, 5.37, 24.74], [-0.51, 5.05, 48.71], [-0.51, 2.18, 48.7], [-5.56, 3.61, 48.56], [-8.76, 0.86, 48.29], [-7.24, 2.22, 47.88], [-7.24, 5.01, 47.89], [-2.25, 0.85, 47.74], [-0.8, 3.61, 47.37], [-4.35, 2.25, 47.21], [-4.35, 4.97, 47.22], [-7.76, 3.62, 46.49], [-6.07, 0.86, 46.19], [-1.38, 4.98, 45.95], [-1.39, 2.25, 45.95], [-9.61, 0.86, 45.55], [-3.52, 3.61, 45.3], [-8.15, 2.2, 45.09], [-8.15, 5.03, 45.09], [-5.26, 5.01, 44.16], [-5.26, 2.21, 44.17], [-0.27, 3.61, 44.0], [-3.85, 0.86, 43.63], [-2.41, 2.28, 43.25], [-2.42, 4.97, 43.24], [-7.38, 0.85, 43.02], [-5.68, 3.6, 42.73], [-9.15, 2.23, 42.28], [-9.15, 4.99, 42.28], [-2.94, 3.61, 41.83], [-1.26, 0.86, 41.53], [-6.21, 4.94, 41.31], [-6.21, 2.25, 41.32], [-4.77, 0.85, 40.93], [-8.38, 3.61, 40.53], [-3.34, 2.19, 40.41], [-3.33, 5.02, 40.41], [-0.45, 5.02, 39.43], [-0.46, 2.19, 39.43], [-5.09, 3.61, 39.31], [-8.69, 0.86, 38.91], [-7.25, 2.28, 38.53], [-7.26, 4.97, 38.52], [-2.54, 0.85, 38.3], [-0.84, 3.6, 38.01], [-4.31, 2.23, 37.56], [-4.32, 4.99, 37.56], [-7.78, 3.61, 37.11], [-6.1, 0.86, 36.81], [-1.37, 4.94, 36.59], [-1.38, 2.25, 36.6], [-9.61, 0.85, 36.21], [-3.54, 3.61, 35.81], [-8.18, 2.19, 35.69], [-8.17, 5.02, 35.69], [-5.28, 5.02, 34.71], [-5.3, 2.19, 34.71], [-0.25, 3.61, 34.59], [-3.85, 0.86, 34.19], [-2.41, 2.28, 33.81], [-2.42, 4.97, 33.8], [-7.38, 0.85, 33.58], [-5.68, 3.6, 33.29], [-9.15, 2.23, 32.84], [-9.15, 4.99, 32.84], [-2.94, 3.61, 32.39], [-1.26, 0.86, 32.09], [-6.21, 4.94, 31.87], [-6.21, 2.25, 31.88], [-4.77, 0.85, 31.49], [-8.39, 3.59, 31.07], [-3.35, 2.2, 30.98], [-3.35, 5.01, 30.98], [-0.46, 5.0, 30.01], [-0.42, 2.16, 29.99], [-5.13, 3.62, 29.85], [-8.71, 0.78, 29.41], [-7.33, 2.2, 29.09], [-7.24, 4.88, 28.93], [-2.56, 0.9, 28.95], [-0.85, 3.61, 28.59], [-4.31, 2.28, 28.07], [-4.33, 5.04, 28.15], [-7.67, 3.44, 27.54], [-6.05, 0.89, 27.23], [-1.48, 4.99, 27.23], [-1.44, 2.23, 27.31], [-0.06, 0.75, 26.74], [-3.35, 3.73, 26.53], [-8.1, 1.87, 26.21], [-6.97, 4.52, 25.99]], "largest_force_eV_per_A": 0.052}, "notes_on_the_results": {"warnings": ["The joined cell has rearranged, moving an atom of O in La₂Pd₂O₅ by 1.3 Å, and another search could end elsewhere.", "The crystals have begun to react or mix, and the values include that. These atoms have lost at least half of their shortest bonds to their own crystal, and are bonded to the other: 1 O of La₂Pd₂O₅ (from Pd to Ta)."]}, "run_times": ["structure search with the learned potential PET-MAD and D3 (174 atoms): 373 s on 16 vCPUs (Intel Xeon).", "r²SCAN+rVV10 potentials and edges of a bulk crystal in our DFT code, 2 runs (14 to 18 atoms): 8 to 9 s each on 16 vCPUs (AMD EPYC, Intel Xeon).", "HSE06 band edges of a bulk crystal in our DFT code, 2 runs (14 to 18 atoms): 10 to 20 s each on 16 vCPUs (AMD EPYC, Intel Xeon).", "r²SCAN+rVV10 relaxation of a slab in our DFT code, 5 runs (84 to 174 atoms): 64 to 927 s each on 16 vCPUs (Intel Xeon).", "r²SCAN+rVV10 single point of a slab in our DFT code, 5 runs (84 to 174 atoms): 39 to 244 s each on 16 vCPUs (AMD EPYC, Intel Xeon)."]}